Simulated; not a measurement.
{"material": "R32 Ni₃Se₂(01-12) on R-3m GeSb₂Te₄(0001)", "family": "metals on semiconductors and insulators", "design": {"substrate": "GeSb2Te4", "film": "Ni3Se2", "fit": 1}, "method": "One abrupt interface between two stoichiometric slabs in vacuum, at 0 K, with the film strained to the substrate. Indices are on the axes of each space group's standard setting. Each crystal was relaxed beforehand in r²SCAN+rVV10 in VASP. The learned potential PET-MAD ranked its faces and endings, and with D3 chose the arrangement, and but for magnetic metals and some other magnets set the film's thinning and inner displacements and each slab's far face, which DFT holds as they are. r²SCAN+rVV10 in our DFT code (PAW, 480 eV, dipole correction) relaxed up to 6 Å on each side of the interface, and the same atoms of each slab alone, for up to three pairs of endings. The values are those of the pair with the highest work of separation less the cost of its two cuts, which is the potential's less what the bare slabs gain in DFT. Band edges are those of the unstrained bulk crystals in HSE06, plus any spin–orbit shift, lined up by the atoms' potentials in each slab's middle, and followed to the interface along any field there. The spin–orbit shifts of GeSb₂Te₄ are HSE06's own, on that build. They're how far the whole zone's edges move, against the mean potential, when the coupling is turned on.", "check_against_measurements": {"summary": "The barriers were compared with published measurements on 249 pairs, whatever face was measured and with a pair's two barriers related by its measured gap, and were 0.45 eV off for electrons and 0.53 for holes (root mean square), with the largest misses on wide gaps. Their differences between two substrates under one metal beat predicting none, though for electrons only narrowly without the gaps of over 5 eV, but those between two metals on one substrate didn't: they were 0.44 eV off against 0.38, though 70% of those measured at 0.2 eV or more had the right sign. The works were compared with those of 62 pairs, mostly from liquid drops on ceramics or glass and then raised by 28% (the median by which the solid metals' calculated surface energies exceed their liquids' measured surface tensions), and were 0.76 J/m² too high on average, most of all on nitrides, SiC and diamond, and their differences were worse than predicting none (1.04 against 0.54 J/m²). The dipole is unchecked. Where two metals' barriers were calculated to differ by 0.65 eV or more, the measured difference was typically a third of that, so a ranking of metals is the calculation's, and may not hold in real contacts. The 25 electron barriers that were calculated at 0.6 eV or less, with 1.5 eV or more for holes, were 0.5 eV too low on average. About a fifth of the library was added after this comparison: most of its magnets, ordered alloys and semimetals, every crystal of over 24 atoms, and those with Pr, Nd or a noble gas. Eleven electron barriers with those metals, seven of them Cr's, were then 0.77 eV off, or 0.43 without Cr on BN, which was 2.2 eV too low. Three more were stopped unfinished.", "properties": {"electron barrier": {"bar": "missed, with an error in a change of substrate of 0.63 eV, against a bar of 0.40 and 1.31 for predicting no change", "least_change_taken_as_resolved": "0.65 eV"}, "hole barrier": {"bar": "missed, with an error in a change of substrate of 0.80 eV, against a bar of 0.40 and 1.71 for predicting no change", "least_change_taken_as_resolved": "0.8 eV"}}, "failed": {"a barrier's change between two metals on one substrate": "an error of 0.44 eV, against a bar of 0.40 and 0.38 for predicting no change", "work of separation": "an error in a change of 1.04 J/m², against a bar of 0.45 and 0.54 for predicting no change"}}, "known_limit": "Against measurements of liquid metals on crystals with a gap, this method's works of separation did worse than predicting no change. They are those of ideal, clean faces, and can be many times the measured ones, above all on diamond, SiC and nitrides. Our DFT code often warns that a k-mesh, which is shifted off Γ, lacks the crystal's symmetry. For 107 bulk crystals with that warning, the HSE06 gaps were within 0.1 eV of VASP's. Its effect on the slabs is untested.", "warnings": ["GeSb₂Te₄ is a small ordered cell, which stands for a crystal whose mixed atoms are usually disordered. Its gap and band edges may differ from a random one's by a few tenths of an eV.", "Nothing tests how far the two crystals would react in time, or whether this interface could be grown. Other faces, endings or oxygen contents can give very different values."], "caution": "Some of these results are doubtful; see the notes after them.", "substrate": {"formula": "GeSb2Te4", "space_group": "R-3m", "lattice_lengths_A": [4.26, 4.26, 41.25], "face": "(0001)", "cells_in_the_ending": 1, "outer_planes_before_relaxing": "Te, Sb at 1.7 Å", "on_the_relaxed_bare_face": "each element's outermost atom lies at a depth of 0.0 Å for Te, 1.7 Å for Sb and 5.4 Å for Ge", "hse06_gap_eV": 0.12, "r2scan_rvv10_gap_without_spin_orbit_coupling_eV": 0.31, "spin_orbit_coupling_included": true, "bare_ionisation_energy_eV": 4.57, "bare_electron_affinity_eV": 4.44}, "film": {"formula": "Ni3Se2", "space_group": "R32", "lattice_lengths_A": [5.96, 5.96, 7.173], "face": "(01-12)", "cells_in_the_ending": 1, "outer_planes_before_relaxing": "Se, Ni at 0.8 Å, Ni at 1.5 Å, Ni at 2.3 Å (the cut goes through a plane of Se₂, and leaves it partly filled, with Se)", "on_the_relaxed_bare_face": "each element's outermost atom lies at a depth of 0.0 Å for Se and 0.7 Å for Ni", "note": "The lattice lengths are the unstrained crystal's, and the bare levels the strained film's.", "bare_work_function_eV": 4.92}, "fit": "6 cells of Ni₃Se₂(01-12) on 10 of GeSb₂Te₄(0001), with [2-201] along [10-10], in 157.2 Å² and 260 atoms; the film is strained by +3.6% and +1.2% in the plane and −2.1% along its normal", "values": {"electron_barrier_eV": 0.27, "hole_barrier_eV": -0.14, "work_of_separation_J_per_m2": 0.23, "shortest_distance_across_A": 3.3, "interface_dipole_eV": 0.21}, "standard_errors": {"electron_barrier_eV": 0.2, "hole_barrier_eV": 0.2, "interface_dipole_eV": 0.2}, "definitions": {"electron_barrier_eV": "The substrate's conduction edge less the Fermi level.", "hole_barrier_eV": "The Fermi level less the substrate's valence edge.", "work_of_separation_J_per_m2": "The energy to part the interface into two relaxed slabs, with the film still strained.", "shortest_distance_across_A": "The shortest distance between an atom of the substrate and one of the film.", "interface_dipole_eV": "How far joining raises the film's levels against the substrate's, from where a common vacuum level puts them.", "standard_errors": "Rough allowances for tied endings, a field in a slab, charge in r²SCAN's bands or a semimetal's gap on the k-mesh. They aren't statistical, and leave out the method's own error."}, "search": ["the learned potential PET-MAD, with D3's dispersion, relaxed 32 placings, and has a work of separation of 0.23 J/m² for this one", "GeSb₂Te₄ ends, before relaxing and in one cell of its face, in Te, Sb at 1.7 Å", "Ni₃Se₂ ends, before relaxing and in one cell of its face, in Se, Ni at 0.8 Å, Ni at 1.5 Å, Ni at 2.3 Å (the cut goes through a plane of Se₂, and leaves it partly filled, with Se)", "Ni₃Se₂ is chiral, and the search may have laid it in either hand"], "other_endings": [], "bonding": "shortest distance across 3.30 Å (Se–Te, the film's atom first); contacts within 1.17 times their covalent radii and 0.7 Å of both atoms' shortest: none", "structure": {"cell_A": [[0.0, 7.378, 0.0], [-21.299, 0.0, 0.0], [0.0, 0.0, 53.76]], "symbols": "Te Sb Te Ge Te Sb Te Te Sb Te Ge Te Sb Te Te Sb Te Ge Te Sb Te Te Sb Te Ge Te Sb Te Te Sb Te Ge Te Sb Te Te Sb Te Ge Te Sb Te Te Sb Te Ge Te Sb Te Te Sb Te Ge Te Sb Te Te Sb Te Ge Te Sb Te Te Sb Te Ge Te Sb Te Te Sb Te Ge Te Sb Te Te Sb Te Ge Te Sb Te Te Sb Te Ge Te Sb Te Te Sb Te Ge Te Sb Te Te Sb Te Ge Te Sb Te Te Sb Te Ge Te Sb Te Te Sb Te Ge Te Sb Te Te Sb Te Ge Te Sb Te Te Sb Te Ge Te Sb Te Te Sb Te Ge Te Sb Te Se Ni Ni Ni Se Se Ni Ni Ni Se Se Ni Ni Ni Se Se Ni Ni Ni Se Se Ni Ni Ni Se Se Ni Ni Ni Se Se Ni Ni Ni Se Se Ni Ni Ni Se Se Ni Ni Ni Se Se Ni Ni Ni Se Se Ni Ni Ni Se Se Ni Ni Ni Se Se Ni Ni Ni Se Se Ni Ni Ni Se Se Ni Ni Ni Se Se Ni Ni Ni Se Se Ni Ni Ni Se Se Ni Ni Ni Se Se Ni Ni Ni Se Se Ni Ni Ni Se Se Ni Ni Ni Se Se Ni Ni Ni Se Se Ni Ni Ni Se Se Ni Ni Ni Se", "substrate_atoms": 140, "positions_from_the_learned_potential_A": [[-17.04, 2.46, 7.35], [-14.9, 1.23, 9.05], [-17.04, 0.0, 11.06], [-17.04, 2.46, 12.72], [-14.91, 1.23, 14.41], [-14.91, 3.69, 16.42], [-17.04, 2.46, 18.11], [-14.91, 1.23, 21.07], [-17.04, 0.0, 22.77], [-17.04, 2.46, 24.78], [-14.91, 1.23, 26.47], [-14.9, 3.7, 28.14], [-17.06, 2.48, 30.16], [-14.97, 1.27, 31.84], [-19.17, 6.15, 7.35], [-17.03, 4.92, 9.05], [-19.17, 3.69, 11.06], [-19.17, 6.15, 12.72], [-17.04, 4.92, 14.41], [-17.04, 7.38, 16.42], [-19.17, 6.15, 18.11], [-17.04, 4.92, 21.07], [-19.17, 3.69, 22.77], [-19.17, 6.15, 24.78], [-17.04, 4.92, 26.47], [-17.04, 0.02, 28.13], [-19.17, 6.17, 30.13], [-17.08, 4.97, 31.85], [-12.78, 2.46, 7.35], [-10.64, 1.23, 9.05], [-12.78, 0.0, 11.06], [-12.78, 2.46, 12.72], [-10.65, 1.23, 14.41], [-10.65, 3.69, 16.42], [-12.78, 2.46, 18.11], [-10.65, 1.23, 21.07], [-12.78, 0.0, 22.77], [-12.78, 2.46, 24.78], [-10.65, 1.23, 26.47], [-10.65, 3.69, 28.15], [-12.78, 2.48, 30.2], [-10.64, 1.24, 31.91], [-14.91, 6.15, 7.35], [-12.77, 4.92, 9.05], [-14.91, 3.69, 11.06], [-14.91, 6.15, 12.72], [-12.78, 4.92, 14.41], [-12.78, 7.38, 16.42], [-14.91, 6.15, 18.11], [-12.78, 4.92, 21.07], [-14.91, 3.69, 22.77], [-14.91, 6.15, 24.78], [-12.78, 4.92, 26.47], [-12.78, 7.38, 28.15], [-14.91, 6.16, 30.16], [-12.81, 4.92, 31.92], [-8.52, 2.46, 7.35], [-6.38, 1.23, 9.05], [-8.52, 0.0, 11.06], [-8.52, 2.46, 12.72], [-6.39, 1.23, 14.41], [-6.39, 3.69, 16.42], [-8.52, 2.46, 18.11], [-6.39, 1.23, 21.07], [-8.52, 0.0, 22.77], [-8.52, 2.46, 24.78], [-6.39, 1.23, 26.47], [-6.4, 3.67, 28.1], [-8.52, 2.43, 30.14], [-6.37, 1.17, 31.81], [-10.65, 6.15, 7.35], [-8.51, 4.92, 9.05], [-10.65, 3.69, 11.06], [-10.65, 6.15, 12.72], [-8.52, 4.92, 14.41], [-8.52, 7.38, 16.42], [-10.65, 6.15, 18.11], [-8.52, 4.92, 21.07], [-10.65, 3.69, 22.77], [-10.65, 6.15, 24.78], [-8.52, 4.92, 26.47], [-8.53, 7.37, 28.13], [-10.66, 6.15, 30.19], [-8.45, 4.9, 31.8], [-4.26, 2.46, 7.35], [-2.12, 1.23, 9.05], [-4.26, 0.0, 11.06], [-4.26, 2.46, 12.72], [-2.13, 1.23, 14.41], [-2.13, 3.69, 16.42], [-4.26, 2.46, 18.11], [-2.13, 1.23, 21.07], [-4.26, 0.0, 22.77], [-4.26, 2.46, 24.78], [-2.13, 1.23, 26.47], [-2.14, 3.69, 28.09], [-4.26, 2.46, 30.12], [-2.09, 1.26, 31.73], [-6.39, 6.15, 7.35], [-4.25, 4.92, 9.05], [-6.39, 3.69, 11.06], [-6.39, 6.15, 12.72], [-4.26, 4.92, 14.41], [-4.26, 7.38, 16.42], [-6.39, 6.15, 18.11], [-4.26, 4.92, 21.07], [-6.39, 3.69, 22.77], [-6.39, 6.15, 24.78], [-4.26, 4.92, 26.47], [-4.26, 0.01, 28.09], [-6.37, 6.13, 30.11], [-4.24, 4.92, 31.84], [-21.3, 2.46, 7.35], [-19.16, 1.23, 9.05], [-21.3, 0.0, 11.06], [-21.3, 2.46, 12.72], [-19.17, 1.23, 14.41], [-19.17, 3.69, 16.42], [-21.3, 2.46, 18.11], [-19.17, 1.23, 21.07], [-21.3, 0.0, 22.77], [-21.3, 2.46, 24.78], [-19.17, 1.23, 26.47], [-19.16, 3.71, 28.09], [-21.28, 2.45, 30.06], [-19.21, 1.24, 31.85], [-2.13, 6.15, 7.35], [-21.29, 4.92, 9.05], [-2.13, 3.69, 11.06], [-2.13, 6.15, 12.72], [-0.0, 4.92, 14.41], [-0.0, 7.38, 16.42], [-2.13, 6.15, 18.11], [-0.0, 4.92, 21.07], [-2.13, 3.69, 22.77], [-2.13, 6.15, 24.78], [-0.0, 4.92, 26.47], [-0.0, 7.38, 28.09], [-2.16, 6.14, 30.08], [-0.05, 4.9, 31.74], [-20.33, 1.58, 46.41], [-0.58, 3.13, 45.63], [-2.77, 2.47, 44.74], [-19.91, 2.35, 44.23], [-0.97, 6.66, 43.56], [-0.85, 2.9, 43.41], [-2.26, 1.1, 42.77], [-0.88, 4.81, 42.05], [-0.47, 7.24, 41.34], [-20.45, 1.73, 40.66], [-2.66, 0.46, 40.56], [-0.48, 3.55, 39.87], [-2.67, 2.36, 39.17], [-19.98, 2.33, 38.45], [-0.94, 6.68, 37.82], [-0.86, 2.88, 37.65], [-2.25, 1.17, 37.01], [-18.5, 2.31, 36.48], [-0.77, 7.05, 35.6], [-2.86, 0.41, 34.88], [-2.58, 4.04, 46.41], [-4.13, 5.59, 45.63], [-6.32, 4.93, 44.74], [-2.16, 4.81, 44.23], [-4.52, 1.74, 43.56], [-4.4, 5.36, 43.41], [-5.81, 3.56, 42.77], [-4.43, 7.27, 42.05], [-4.02, 2.32, 41.34], [-2.7, 4.19, 40.66], [-6.21, 2.91, 40.56], [-4.03, 6.01, 39.88], [-6.22, 4.81, 39.17], [-2.22, 4.78, 38.44], [-4.5, 1.76, 37.82], [-4.41, 5.33, 37.67], [-5.79, 3.63, 37.0], [-0.71, 4.77, 36.49], [-4.34, 2.1, 35.58], [-6.35, 2.99, 34.82], [-9.68, 1.58, 46.41], [-11.23, 3.13, 45.63], [-13.42, 2.47, 44.74], [-9.26, 2.35, 44.23], [-11.62, 6.66, 43.56], [-11.5, 2.9, 43.41], [-12.91, 1.1, 42.77], [-11.53, 4.81, 42.05], [-11.12, 7.24, 41.34], [-9.8, 1.73, 40.66], [-13.31, 0.46, 40.56], [-11.13, 3.55, 39.87], [-13.31, 2.36, 39.16], [-9.33, 2.33, 38.44], [-11.59, 6.69, 37.82], [-11.51, 2.89, 37.66], [-12.89, 1.17, 37.0], [-7.83, 2.31, 36.47], [-11.39, 7.06, 35.59], [-13.44, 0.45, 34.84], [-6.13, 6.5, 46.41], [-7.68, 0.67, 45.63], [-9.87, 0.01, 44.74], [-5.71, 7.27, 44.23], [-8.07, 4.2, 43.56], [-7.95, 0.44, 43.41], [-9.36, 6.02, 42.77], [-7.98, 2.35, 42.05], [-7.57, 4.78, 41.34], [-6.25, 6.65, 40.66], [-9.76, 5.37, 40.56], [-7.59, 1.09, 39.88], [-9.76, 7.28, 39.17], [-5.79, 7.25, 38.46], [-8.04, 4.22, 37.81], [-7.96, 0.43, 37.65], [-9.35, 6.09, 37.0], [-4.33, 7.22, 36.52], [-7.89, 4.59, 35.58], [-9.95, 5.39, 34.85], [-13.23, 4.04, 46.41], [-14.78, 5.59, 45.63], [-16.97, 4.93, 44.74], [-12.81, 4.81, 44.23], [-15.17, 1.74, 43.56], [-15.05, 5.36, 43.41], [-16.46, 3.56, 42.77], [-15.08, 7.27, 42.05], [-14.67, 2.32, 41.34], [-13.35, 4.19, 40.66], [-16.86, 2.91, 40.56], [-14.68, 6.01, 39.88], [-16.86, 4.81, 39.16], [-12.88, 4.79, 38.45], [-15.13, 1.76, 37.8], [-15.06, 5.34, 37.65], [-16.43, 3.62, 36.99], [-11.43, 4.78, 36.49], [-14.95, 2.11, 35.56], [-17.01, 2.89, 34.83], [-16.78, 6.5, 46.41], [-18.33, 0.67, 45.63], [-20.52, 0.01, 44.74], [-16.36, 7.27, 44.23], [-18.72, 4.2, 43.56], [-18.6, 0.44, 43.41], [-20.01, 6.02, 42.77], [-18.63, 2.35, 42.05], [-18.22, 4.78, 41.34], [-16.9, 6.65, 40.66], [-20.41, 5.37, 40.56], [-18.23, 1.09, 39.88], [-20.41, 7.28, 39.17], [-16.42, 7.25, 38.45], [-18.68, 4.21, 37.81], [-18.6, 0.43, 37.67], [-19.97, 6.09, 37.03], [-14.94, 7.23, 36.47], [-18.49, 4.58, 35.57], [-20.51, 5.46, 34.87]], "relaxed_positions_A": [[-17.04, 2.46, 7.35], [-14.9, 1.23, 9.05], [-17.04, 0.0, 11.06], [-17.04, 2.46, 12.72], [-14.91, 1.23, 14.41], [-14.91, 3.69, 16.42], [-17.04, 2.46, 18.11], [-14.91, 1.23, 21.07], [-17.04, 0.0, 22.77], [-17.04, 2.46, 24.78], [-14.91, 1.23, 26.47], [-14.9, 3.7, 28.17], [-17.06, 2.49, 30.16], [-14.97, 1.29, 31.85], [-19.17, 6.15, 7.35], [-17.03, 4.92, 9.05], [-19.17, 3.69, 11.06], [-19.17, 6.15, 12.72], [-17.04, 4.92, 14.41], [-17.04, 7.38, 16.42], [-19.17, 6.15, 18.11], [-17.04, 4.92, 21.07], [-19.17, 3.69, 22.77], [-19.17, 6.15, 24.78], [-17.04, 4.92, 26.47], [-17.03, 0.03, 28.16], [-19.17, 6.18, 30.15], [-17.07, 4.99, 31.88], [-12.78, 2.46, 7.35], [-10.64, 1.23, 9.05], [-12.78, 0.0, 11.06], [-12.78, 2.46, 12.72], [-10.65, 1.23, 14.41], [-10.65, 3.69, 16.42], [-12.78, 2.46, 18.11], [-10.65, 1.23, 21.07], [-12.78, 0.0, 22.77], [-12.78, 2.46, 24.78], [-10.65, 1.23, 26.47], [-10.65, 3.7, 28.17], [-12.78, 2.49, 30.21], [-10.63, 1.25, 31.93], [-14.91, 6.15, 7.35], [-12.77, 4.92, 9.05], [-14.91, 3.69, 11.06], [-14.91, 6.15, 12.72], [-12.78, 4.92, 14.41], [-12.78, 7.38, 16.42], [-14.91, 6.15, 18.11], [-12.78, 4.92, 21.07], [-14.91, 3.69, 22.77], [-14.91, 6.15, 24.78], [-12.78, 4.92, 26.47], [-12.77, 7.39, 28.17], [-14.91, 6.17, 30.17], [-12.79, 4.95, 31.92], [-8.52, 2.46, 7.35], [-6.38, 1.23, 9.05], [-8.52, 0.0, 11.06], [-8.52, 2.46, 12.72], [-6.39, 1.23, 14.41], [-6.39, 3.69, 16.42], [-8.52, 2.46, 18.11], [-6.39, 1.23, 21.07], [-8.52, 0.0, 22.77], [-8.52, 2.46, 24.78], [-6.39, 1.23, 26.47], [-6.4, 3.68, 28.13], [-8.52, 2.44, 30.17], [-6.36, 1.18, 31.84], [-10.65, 6.15, 7.35], [-8.51, 4.92, 9.05], [-10.65, 3.69, 11.06], [-10.65, 6.15, 12.72], [-8.52, 4.92, 14.41], [-8.52, 7.38, 16.42], [-10.65, 6.15, 18.11], [-8.52, 4.92, 21.07], [-10.65, 3.69, 22.77], [-10.65, 6.15, 24.78], [-8.52, 4.92, 26.47], [-8.53, 7.37, 28.16], [-10.65, 6.16, 30.2], [-8.45, 4.92, 31.83], [-4.26, 2.46, 7.35], [-2.12, 1.23, 9.05], [-4.26, 0.0, 11.06], [-4.26, 2.46, 12.72], [-2.13, 1.23, 14.41], [-2.13, 3.69, 16.42], [-4.26, 2.46, 18.11], [-2.13, 1.23, 21.07], [-4.26, 0.0, 22.77], [-4.26, 2.46, 24.78], [-2.13, 1.23, 26.47], [-2.14, 3.7, 28.12], [-4.26, 2.47, 30.14], [-2.08, 1.28, 31.76], [-6.39, 6.15, 7.35], [-4.25, 4.92, 9.05], [-6.39, 3.69, 11.06], [-6.39, 6.15, 12.72], [-4.26, 4.92, 14.41], [-4.26, 7.38, 16.42], [-6.39, 6.15, 18.11], [-4.26, 4.92, 21.07], [-6.39, 3.69, 22.77], [-6.39, 6.15, 24.78], [-4.26, 4.92, 26.47], [-4.27, 0.02, 28.11], [-6.37, 6.14, 30.13], [-4.24, 4.94, 31.86], [-21.3, 2.46, 7.35], [-19.16, 1.23, 9.05], [-21.3, 0.0, 11.06], [-21.3, 2.46, 12.72], [-19.17, 1.23, 14.41], [-19.17, 3.69, 16.42], [-21.3, 2.46, 18.11], [-19.17, 1.23, 21.07], [-21.3, 0.0, 22.77], [-21.3, 2.46, 24.78], [-19.17, 1.23, 26.47], [-19.16, 3.72, 28.11], [-21.28, 2.45, 30.07], [-19.2, 1.26, 31.86], [-2.13, 6.15, 7.35], [-21.29, 4.92, 9.05], [-2.13, 3.69, 11.06], [-2.13, 6.15, 12.72], [0.0, 4.92, 14.41], [0.0, 7.38, 16.42], [-2.13, 6.15, 18.11], [0.0, 4.92, 21.07], [-2.13, 3.69, 22.77], [-2.13, 6.15, 24.78], [0.0, 4.92, 26.47], [-0.0, 7.37, 28.11], [-2.15, 6.14, 30.1], [-0.05, 4.9, 31.75], [-20.31, 1.58, 46.42], [-0.56, 3.13, 45.64], [-2.75, 2.47, 44.75], [-19.89, 2.35, 44.24], [-0.95, 6.66, 43.58], [-0.83, 2.91, 43.42], [-2.24, 1.1, 42.78], [-0.86, 4.81, 42.07], [-0.45, 7.24, 41.35], [-20.43, 1.73, 40.68], [-2.64, 0.46, 40.57], [-0.47, 3.56, 39.89], [-2.65, 2.36, 39.18], [-19.97, 2.33, 38.47], [-0.93, 6.69, 37.86], [-0.85, 2.88, 37.66], [-2.27, 1.14, 37.03], [-18.54, 2.32, 36.48], [-0.74, 7.06, 35.62], [-2.86, 0.39, 34.91], [-2.56, 4.04, 46.42], [-4.11, 5.59, 45.64], [-6.3, 4.93, 44.75], [-2.14, 4.81, 44.24], [-4.5, 1.74, 43.58], [-4.38, 5.36, 43.42], [-5.79, 3.56, 42.78], [-4.41, 7.27, 42.07], [-4.0, 2.32, 41.35], [-2.68, 4.19, 40.68], [-6.19, 2.92, 40.57], [-4.02, 6.02, 39.89], [-6.2, 4.82, 39.18], [-2.21, 4.79, 38.47], [-4.49, 1.78, 37.85], [-4.4, 5.33, 37.68], [-5.82, 3.61, 37.02], [-0.76, 4.78, 36.48], [-4.31, 2.11, 35.6], [-6.36, 2.95, 34.86], [-9.66, 1.58, 46.42], [-11.21, 3.13, 45.64], [-13.4, 2.47, 44.75], [-9.24, 2.35, 44.24], [-11.6, 6.66, 43.58], [-11.48, 2.91, 43.42], [-12.89, 1.1, 42.78], [-11.51, 4.81, 42.07], [-11.1, 7.24, 41.35], [-9.78, 1.73, 40.68], [-13.29, 0.46, 40.57], [-11.12, 3.56, 39.89], [-13.3, 2.36, 39.18], [-9.31, 2.33, 38.46], [-11.58, 6.7, 37.85], [-11.5, 2.88, 37.67], [-12.91, 1.15, 37.02], [-7.88, 2.33, 36.47], [-11.37, 7.07, 35.6], [-13.45, 0.43, 34.88], [-6.11, 6.5, 46.42], [-7.66, 0.67, 45.64], [-9.85, 0.01, 44.75], [-5.69, 7.27, 44.24], [-8.05, 4.2, 43.58], [-7.93, 0.45, 43.42], [-9.34, 6.02, 42.78], [-7.96, 2.35, 42.07], [-7.55, 4.78, 41.35], [-6.23, 6.65, 40.68], [-9.74, 5.38, 40.57], [-7.57, 1.1, 39.89], [-9.75, 7.28, 39.18], [-5.78, 7.26, 38.48], [-8.04, 4.24, 37.84], [-7.95, 0.43, 37.66], [-9.37, 6.08, 37.02], [-4.37, 7.23, 36.51], [-7.86, 4.61, 35.59], [-9.96, 5.36, 34.88], [-13.21, 4.04, 46.42], [-14.76, 5.59, 45.64], [-16.95, 4.93, 44.75], [-12.79, 4.81, 44.24], [-15.15, 1.74, 43.58], [-15.03, 5.36, 43.42], [-16.44, 3.56, 42.78], [-15.06, 7.27, 42.07], [-14.65, 2.32, 41.35], [-13.33, 4.19, 40.68], [-16.84, 2.92, 40.57], [-14.67, 6.02, 39.89], [-16.84, 4.82, 39.18], [-12.87, 4.8, 38.48], [-15.13, 1.78, 37.84], [-15.05, 5.33, 37.66], [-16.46, 3.6, 37.01], [-11.46, 4.79, 36.49], [-14.94, 2.12, 35.58], [-17.03, 2.87, 34.87], [-16.76, 6.5, 46.42], [-18.31, 0.67, 45.64], [-20.5, 0.01, 44.75], [-16.34, 7.27, 44.24], [-18.7, 4.2, 43.58], [-18.58, 0.45, 43.42], [-19.99, 6.02, 42.78], [-18.61, 2.35, 42.07], [-18.2, 4.78, 41.35], [-16.88, 6.65, 40.68], [-20.39, 5.38, 40.57], [-18.22, 1.1, 39.89], [-20.4, 7.28, 39.19], [-16.41, 7.25, 38.47], [-18.68, 4.24, 37.85], [-18.59, 0.42, 37.67], [-20.0, 6.07, 37.05], [-14.98, 7.23, 36.48], [-18.46, 4.59, 35.6], [-20.53, 5.42, 34.9]], "largest_force_eV_per_A": 0.011}, "notes_on_the_results": {"warnings": ["Spin–orbit coupling may close or invert GeSb₂Te₄'s gap, so its edges may be out by a few tenths of an eV.", "The Fermi level has reached r²SCAN's own valence band, whose carriers hold it back, so the barriers are less sure. The edges are read just behind the relaxed atoms.", "A negative barrier's size isn't reliable, since the edges were corrected after the charge had settled, and the k-mesh misses the band's extremum. It means that there is little or no barrier, and that the other is about the gap.", "The comparison with measurements had no search of the whole zone, and took every spin–orbit shift from r²SCAN, so it doesn't test how the edges of GeSb₂Te₄ are found here."]}, "run_times": ["structure search with the learned potential PET-MAD and D3 (260 atoms): 315 s on 16 vCPUs (AMD EPYC).", "r²SCAN+rVV10 potentials and edges of a bulk crystal in our DFT code (7 atoms): 18 s on 16 vCPUs (Intel Xeon).", "HSE06 band edges of a bulk crystal in our DFT code (7 atoms): 31 s on 16 vCPUs (AMD EPYC).", "r²SCAN+rVV10 relaxation of a slab in our DFT code (260 atoms): 833 s on 60 vCPUs (AMD EPYC).", "r²SCAN+rVV10 single point of a slab in our DFT code (260 atoms): 897 s on 60 vCPUs (Intel Xeon).", "r²SCAN+rVV10 relaxation of a slab in our DFT code, 2 runs (120 to 140 atoms): 146 to 153 s each on 16 vCPUs (AMD EPYC).", "r²SCAN+rVV10 single point of a slab in our DFT code, 2 runs (120 to 140 atoms): 159 to 198 s each on 16 vCPUs (AMD EPYC, Intel Xeon).", "r²SCAN+rVV10 relaxation of a slab in our DFT code, with no result as it stopped with an error, 2 runs: 368 to 374 s each on 16 vCPUs (AMD EPYC).", "HSE06 band edges of GeSb₂Te₄, at listed points and over the zone, in our DFT code (7 atoms): 35 s on 16 vCPUs (Intel Xeon).", "HSE06 band edges of GeSb₂Te₄ over the zone, without and with spin–orbit coupling, each started from r²SCAN, in our DFT code (7 atoms): 131 s on 16 vCPUs (Intel Xeon)."]}